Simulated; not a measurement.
{"formula": "Ba7Nb3O15", "space_group": "P1", "property": "Bader charges", "method": {"name": "r²SCAN, with Bader's analysis of the density", "program": "our DFT code", "known_error": "In our tests on over 100 crystals, our DFT code's and VASP's mean charges of an element differed by 0.01 e in the median, and by about 0.3 e at most, in perchlorates, where our DFT code's match a calculation with all the electrons."}, "notes": ["Sites are numbered by element in the order of the structure's list, and are given only where an element's atoms differ by 0.05 e or more.", "A Bader charge is not an oxidation state: in a salt it's usually smaller, and in an alloy it also counts how the atoms share the space.", "Our own script averages the atoms' charges, and gives any maximum of the density on a bond between two like atoms of a non-metal or metalloid to those atoms.", "The remaining notes are on the crystal's structure and ground state.", "Where the moments lie on non-metals, the gap in r²SCAN can be far narrower than a hybrid functional's.", "r²SCAN can choose the wrong magnetic order, or give one to a crystal that really has none."], "caution": "The crystal's structure or ground state is in some doubt; see the notes after the results.", "values": {"mean_charges_e": {"Ba": 1.58, "Nb": 2.77, "O": -1.29}, "charges_of_unlike_sites_e": {"Ba1": 1.58, "Ba2": 1.58, "Ba3": 1.59, "Ba4": 1.62, "Ba5": 1.56, "Ba6": 1.58, "Ba7": 1.56, "Ba8": 1.57, "Ba9": 1.58, "Ba10": 1.55, "Ba11": 1.62, "Ba12": 1.6, "Ba13": 1.58, "Ba14": 1.58, "O1": -1.35, "O2": -1.35, "O3": -1.1, "O4": -1.29, "O5": -1.34, "O6": -1.3, "O7": -1.34, "O8": -1.32, "O9": -1.26, "O10": -1.37, "O11": -1.07, "O12": -1.35, "O13": -1.35, "O14": -1.07, "O15": -1.36, "O16": -1.26, "O17": -1.33, "O18": -1.32, "O19": -1.25, "O20": -1.29, "O21": -1.34, "O22": -1.1, "O23": -1.35, "O24": -1.35, "O25": -1.35, "O26": -1.28, "O27": -1.35, "O28": -1.35, "O29": -1.28, "O30": -1.35}, "mean_basin_volumes_Å3": {"Ba": 23.6, "Nb": 9.4, "O": 14.9}}, "structure": {"cell": {"a": 8.987, "b": 10.663, "c": 10.738, "alpha": 79.07, "beta": 63.9, "gamma": 64.6}, "sites": [["Ba", "1a", 0, 0, 0], ["Ba", "1a", -0.0061, 0.9224, 0.6448], ["Ba", "1a", 0.0995, 0.124, 0.2633], ["Ba", "1a", 0.1675, 0.3265, 0.835], ["Ba", "1a", 0.1804, 0.474, 0.1773], ["Ba", "1a", 0.3098, 0.5252, 0.4304], ["Ba", "1a", 0.4077, 0.7284, 0.0633], ["Ba", "1a", 0.4175, 0.9207, 0.6449], ["Ba", "1a", 0.515, 0.1332, 0.2737], ["Ba", "1a", 0.6437, 0.1739, 0.5265], ["Ba", "1a", 0.6579, 0.3199, 0.8681], ["Ba", "1a", 0.7372, 0.5119, 0.4432], ["Ba", "1a", 0.822, 0.6483, 0.7046], ["Ba", "1a", 0.8401, 0.7231, 0.054], ["Nb", "1a", 0.0919, 0.2233, 0.5716], ["Nb", "1a", 0.3157, 0.6141, 0.7525], ["Nb", "1a", 0.4338, 0.8236, 0.3511], ["Nb", "1a", 0.5085, 0.0332, 0.9501], ["Nb", "1a", 0.7314, 0.4246, 0.1328], ["Nb", "1a", 0.9431, 0.8243, 0.3522], ["O", "1a", 0.0545, 0.7586, 0.1591], ["O", "1a", 0.0704, 0.0913, 0.7311], ["O", "1a", 0.1409, 0.5768, 0.7048], ["O", "1a", 0.1515, 0.8246, 0.3567], ["O", "1a", 0.1614, 0.2972, 0.3822], ["O", "1a", 0.1377, 0.7887, 0.8294], ["O", "1a", 0.2693, 0.0048, 0.4432], ["O", "1a", 0.2915, 0.0185, 0.9771], ["O", "1a", 0.293, 0.5013, 0.9078], ["O", "1a", 0.3316, 0.1895, 0.5641], ["O", "1a", 0.3813, 0.2019, 0.0794], ["O", "1a", 0.3588, 0.7329, 0.5355], ["O", "1a", 0.4529, 0.9158, 0.1682], ["O", "1a", 0.4394, 0.4448, 0.6252], ["O", "1a", 0.4964, 0.4508, 0.1368], ["O", "1a", 0.5329, 0.1472, 0.7958], ["O", "1a", 0.5395, 0.6443, 0.2601], ["O", "1a", 0.536, 0.6278, 0.7181], ["O", "1a", 0.6429, 0.8229, 0.3479], ["O", "1a", 0.6884, 0.8589, 0.8747], ["O", "1a", 0.6594, 0.3518, 0.3224], ["O", "1a", 0.6792, 0.0709, 1.0033], ["O", "1a", 0.7525, 0.5566, 0.9732], ["O", "1a", 0.7711, 0.8898, 0.5436], ["O", "1a", 0.8507, 0.0158, 0.2854], ["O", "1a", 0.879, 0.2661, 0.0233], ["O", "1a", 0.9118, 0.4613, 0.1614], ["O", "1a", 0.9026, 0.1962, 0.5471], ["O", "1a", 0.9502, 0.3817, 0.6817], ["O", "1a", 0.9706, 0.6329, 0.4172]], "relaxed_in": "r²SCAN", "starting_structure": "a guess, made by putting other elements into another crystal's structure, and relaxing or resizing it with learned potentials"}, "ground_state": {"method": "r²SCAN", "program": "our DFT code", "energy_above_hull_meV_per_atom": 24, "magnetic_order": "ferromagnetic", "kind_of_order_is_decided_in_this_method": false}, "notes_on_the_results": {"notes": ["The remaining notes are on the crystal's structure and ground state.", "The magnetic order is undecided, since the lowest states are too close to rank with confidence."]}, "run_times": {"this_property": ["Our DFT code, r²SCAN single point with Bader charges (50 atoms, 72 k-points, spin-polarised): 6.9 min on 16 vCPUs (AMD EPYC)."]}}